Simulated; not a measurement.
{"formula": "In7RhGeO8", "space_group": "F-43m", "property": "orbital make-up of the electronic states", "method": {"name": "r²SCAN, with Löwdin's projections of the states", "program": "our DFT code", "known_error": "In our tests on 61 crystals, our DFT code and VASP agreed within 0.05 eV on a centre and 1 point on a share nine times in ten, but another choice of orbitals often changes a share by 10 to 60% of itself, and typically moves a centre by 0.1 eV, or by 0.3 for an early metal's d and 0.7 for a metal's p."}, "notes": ["Our DFT code projects the states on free atoms' orbitals, made orthogonal by Löwdin's method, and our own script averages over energy, so counts and shares are approximate.", "A shell's centre is the mean energy of the middle 80% of its filled states, over all its element's atoms, and its marks are the means around their 10% and 90% points. Its count includes its share of the bonds, so a formally empty shell has one too.", "What a shell has below the lowest energy that is counted, as in the 2s bands of N, O and F, is left out, so its count can be short.", "Energies are from the valence-band top, and states are counted down to −12 eV, or −17 for In 5s and Ge 4s. A shell may have gaps between its marks, so its centre is a mean and needn't be a level. Weight in a distant band can pull a mark far out, and the centre too.", "The shares of the highest filled and the lowest empty state are means over any states that are degenerate with them. Those within 0.3 eV can differ, since a flatter band nearby can outweigh that state.", "The rest of the states lies in shells that aren't named, such as most elements' outer s, or in no orbital, as between the atoms. Most metals' empty p shells aren't projected on, so their neighbours' counts and shares take in part of that weight.", "These states are calculated without spin–orbit coupling, which would split In 5p.", "The remaining notes are on the crystal's structure and ground state.", "The gap of an oxide of Zn, Cd, In or tetravalent Sn in r²SCAN is often half the real one."], "values": {"filled_shells": {"In 5s": {"electrons_per_atom": 0.9, "centre_eV": -4.08, "lower_mark_eV": -6.6, "upper_mark_eV": -0.1}, "In 5p": {"electrons_per_atom": 1.1, "centre_eV": -2.96, "lower_mark_eV": -5.8, "upper_mark_eV": -0.1}, "Rh 4d": {"electrons_per_atom": 8.5, "centre_eV": -1.27, "lower_mark_eV": -2.4, "upper_mark_eV": -0.9}, "Ge 4s": {"electrons_per_atom": 0.6, "centre_eV": -8.32, "lower_mark_eV": -8.8, "upper_mark_eV": -7.0}, "Ge 4p": {"electrons_per_atom": 1.0, "centre_eV": -5.27, "lower_mark_eV": -6.5, "upper_mark_eV": -3.6}, "O 2p": {"electrons_per_atom": 4.9, "centre_eV": -3.84, "lower_mark_eV": -6.2, "upper_mark_eV": -1.8}}, "shares_within_0.3_eV_of_the_valence_band_top_percent": {"In 5p": 35, "O 2p": 31, "In 5s": 29, "Rh 4d": 1, "the rest": 4}, "shares_within_0.3_eV_of_the_conduction_band_bottom_percent": {"In 5s": 37, "In 5p": 31, "O 2p": 6, "Ge 4s": 5, "the rest": 20}, "shares_of_the_highest_filled_state_percent": {"In 5p": 41, "O 2p": 28, "In 5s": 27, "the rest": 3}, "shares_of_the_lowest_empty_state_percent": {"In 5s": 37, "In 5p": 33, "Ge 4s": 6, "O 2p": 2, "the rest": 23}}, "structure": {"cell": {"a": 10.143}, "sites": [["In", "4a", 0, 0, 0], ["In", "24g", 0.4994, 0.25, 0.25], ["Rh", "4c", 0.25, 0.25, 0.25], ["Ge", "4b", 0.5, 0.5, 0.5], ["O", "16e", 0.6012, 0.6012, 0.6012], ["O", "16e", 0.8796, 0.8796, 0.8796]], "relaxed_in": "r²SCAN", "starting_structure": "a guess, made by putting other elements into another crystal's structure, and relaxing or resizing it with learned potentials"}, "ground_state": {"method": "r²SCAN", "program": "our DFT code", "energy_above_hull_meV_per_atom": 0, "magnetic_order": "none"}, "run_times": {"this_property": ["Our DFT code, r²SCAN single point with density of states (17 atoms, 5×5×5 k-mesh, 10×10×10 k-mesh for the density of states): 31 s on 16 vCPUs (AMD EPYC)."]}}